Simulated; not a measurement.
{"formula": "LaAsS3", "space_group": "P2_1/m", "property": "effective masses", "method": {"name": "r²SCAN without spin–orbit coupling or phonons, as the bare bands' conductivity masses, averaged over each edge's carriers at 300 K", "program": "The DFT code and BoltzTraP2 26.3.1", "known_error": "In our tests against HSE06 with spin–orbit coupling, r²SCAN's mean masses were 8% off for the electrons of 12 semiconductors and 13% off for the holes of nine, which were mostly too light."}, "notes": ["A carrier's mass is the harmonic mean over directions.", "The distance to the next band is the least at one k-point, among the states within 0.1 eV of the edge.", "Coordinates of k are in the reciprocal axes of the conventional cell.", "The remaining notes are on the crystal's structure and ground state.", "The gap in r²SCAN is typically 20 to 30% too narrow, by our tests."], "caution": "The crystal's structure or ground state is in some doubt; see the notes after the results.", "structure": {"cell": {"a": 5.384, "b": 6.45, "c": 6.871, "beta": 105.19}, "sites": [["La", "2e", 0.188, 0.25, 0.2894], ["As", "2e", 0.4241, 0.25, 0.8725], ["S", "2e", 0.8405, 0.25, 0.8747], ["S", "4f", 0.2978, 0.5157, 0.662]], "relaxed_in": "r²SCAN", "starting_structure": "a guess, made by putting other elements into another crystal's structure, and relaxing or resizing it with learned potentials"}, "values": {"electron_mass_mₑ": 0.51, "electron_masses_by_direction_mₑ": {"at 5° from a": 0.33, "along b": 0.47, "at 5° from the normal to the ab plane": 1.5}, "electron_density_of_states_mass_mₑ": 0.59, "effective_density_of_conduction_states_at_300_K_per_cm3": 1.1e+19, "conduction_bottom_at": "zone-boundary point k = (0.5, 0, 0)", "distance_to_the_next_conduction_band_eV": 0.39, "hole_mass_mₑ": 0.76, "hole_masses_by_direction_mₑ": {"along b": 0.37, "at 10° from the normal to the bc plane": 1.0, "at 10° from c": 4.1}, "hole_density_of_states_mass_mₑ": 1.5, "effective_density_of_valence_states_at_300_K_per_cm3": 4.7e+19, "valence_top_at": "zone-boundary point k = (0.5, 0, 0)", "distance_to_the_next_valence_band_eV": 0.09}, "ground_state": {"method": "r²SCAN", "program": "dft", "energy_above_hull_meV_per_atom": 7, "magnetic_order": "none"}, "notes_on_the_results": {"notes": ["The remaining notes are on the crystal's structure and ground state.", "Learned potentials relaxed some other structures of this formula and put them higher, and DFT didn't calculate them, so one may still be lower."]}, "run_times": {"this_property": ["r²SCAN single point with band energies, 3 runs (10 atoms, 40 k-points): from 9 s (bands at 1 k-point) to 22 s (bands at 78 k-points) on 4 vCPUs (AMD EPYC), summing to 47 s.", "r²SCAN single point with band energies, 4 runs (10 atoms, 40 k-points): from 10 s to 12 s (both of those: bands at 320 k-points) on 16 vCPUs (AMD EPYC), summing to 44 s.", "BoltzTraP2, band interpolation and Boltzmann transport (10 atoms, 6 bands, 622 irreducible k-points): 32 s on 4 vCPUs (AMD EPYC).", "Together these used 17 vCPU-minutes."]}}